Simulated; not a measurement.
{"reaction": "Ta(CH3O)2Cl3 + CH3OH → Ta(CH3O)3Cl2 + HCl", "what": "Protolysis in the gas: the CH3O of CH3OH takes the place of Cl on Ta, and that leaves with its H.", "about": "One reaction of two uncharged molecules in the gas. The first is a precursor for atomic layer or chemical vapour deposition, a fragment of one or the product of its earlier exchanges, and the other a co-reactant, etchant, by-product or radical that it may meet. Such reactions run where doses overlap, and are only analogues of those on a surface. The reaction was listed by rule, so the same pair may react faster in another way, and its molecules may never have been made. Each is taken as a monomer, though some, such as BH3 and many of Al's, dimerise. Formulas show which atoms are joined, and no multiple bonds.", "method": {"program": "PySCF 2.15.1, in Gaussian basis sets with density fitting. Elements beyond Kr have scalar-relativistic core potentials, and lighter ones no relativity.", "search": "The learned potential OrbMol-v2 searched each molecule's shapes, conformers and spins. It sought the path from random guesses with the bonds half made, and by drawing the free molecules together, and followed each saddle down on both sides. Isomers of one complex are taken to interconvert freely.", "structures": "The lowest few forms of each molecule and the lowest path's saddles were relaxed in ωB97X-D3(BJ), in def2-TZVP with def2-SVP on C and H. So were that path's intermediates, and the reactants' complex and the deepest one where the potential binds them by over 34 kJ/mol, in one whole spin. That functional also gave the harmonic vibrations (by finite differences), the dipoles, the Mayer bond orders and the Hirshfeld charges, whose free atoms are spherical, spin-restricted Hartree–Fock ones.", "energies": "Single points on those structures in def2-TZVPD, with no counterpoise correction. ωB97M-V is the main method, and each molecule has the spin that is lowest in it. Open shells are unrestricted, and so is a singlet saddle, pair's complex or molecule with a partly filled d shell, where ωB97X-D3(BJ) finds that lower. Those states were tested for stability only in that functional, from which the others start. The d⁰ molecules of Cr, Ru and Os were tested too, unless a doubt says otherwise, but are taken as open shells only where all four functionals prefer that by 8 kJ/mol or more, since exact exchange favours it. Other singlet molecules are restricted and untested. r²SCAN has no exact exchange, and usually puts barriers too low. Spin–orbit coupling is left out, but for the levels of free O, OH and halogen atoms, which are from separate first-order PBE0 runs in our DFT code.", "CCSD(T)": "On restricted Hartree–Fock orbitals with a frozen core, in def2-TZVPP, plus MP2's change on going to def2-QZVPP. It isn't extrapolated to a complete basis. Transition metals' outer s and p shells, and the d shells of Ga to Br and In to I, are correlated in these valence bases with no counterpoise correction, which overbinds their saddles and complexes (by up to 26 kJ/mol, or 39%, in a few tests in MP2).", "thermal_terms": "Ideal gases at 1 bar, of rigid rotors with unscaled harmonic vibrations, each in one conformer. The entropy of modes under about 100 cm⁻¹ is damped by Grimme's formula. All the methods share these terms.", "rates": "Transition-state theory from the free reactants over each saddle, with Eckart's tunnelling. That is in series with their meeting, as hard spheres 5 Å across, and with the products' parting, by detailed balance with such a meeting (or for a single product, with its falling apart at kT/h). They're forward rates, in the limit of high pressure, with any complex in a steady state. An error of 10 kJ/mol changes one eightfold at 300 °C. The shared entropies' error can be tenfold too, and isn't in the spread."}, "known_errors": ["Against measurements on small molecules, ωB97M-V missed three of our five marks. Its reaction enthalpies are off by 7 kJ/mol on average (8%) in 27 cases with no transition metal, which passed, and by 20 (24%) in 14 with one, which missed. Its 16 rates of abstraction are off threefold on average, which passed. Its 12 other rates are off twentyfold, and their changes between like cases by 106%, which missed. The worst are its only two of transition metals: Ti(NMe2)4 with NH3 is ten million times too slow, for no known reason, and Fe(CO)4 with H2, which changes spin, 20,000 times too fast. Its 20 activation energies are off by 7 kJ/mol (42%), which missed. In that order CCSD(T), which lacks that Ti case, is off by 6%, 16%, elevenfold, eightfold and 21%. Four more cases have no calculated rate. Nearly all the rates are of silanes and germanes, and none is of Mo, W, Ru, Rh or Ir, nor of an exchange between centres, a silylation, an addition to an oxo or a transfer of O.", "In 47 random cases with a rate, most of them small, a separate search from other random starts gave one over ten times higher in 1 (2%), by 300,000 times, and over ten times lower in 2.", "DFT refines only the potential's lowest saddle for a stage, unless that fails. "], "molecules": {"Ta(CH3O)2Cl3": {"spin": "singlet", "reacting_bonds": ["Ta–Cl 2.30 Å, order 1.12"], "charges_e": ["Ta +0.69"], "dipole_D": 1.1, "symmetry_number": 2}, "CH3OH": {"spin": "singlet", "reacting_bonds": ["H–O 0.96 Å, order 0.98"], "dipole_D": 1.78, "symmetry_number": 1}, "Ta(CH3O)3Cl2": {"spin": "singlet", "reacting_bonds": ["Ta–O 1.86 Å, order 1.19"], "charges_e": ["Ta +0.79"], "dipole_D": 1.98, "symmetry_number": 3}, "HCl": {"spin": "singlet", "reacting_bonds": ["H–Cl 1.28 Å, order 0.99"], "dipole_D": 1.26, "symmetry_number": 1}}, "reaction_enthalpy_at_298_K_kJ_mol": {"ωB97M-V": -12.1, "PW6B95-D3(BJ)": -4.1, "PBE0-D3(BJ)": -1.3, "r²SCAN-D4": -3.8, "CCSD(T)": -14.4, "range": "13.1 kJ/mol, of values near zero", "signs": "too near zero to tell"}, "of_which_zero_point_kJ_mol": -11.0, "reaction_entropy_at_298_K_J_mol_K": -16.2, "ωB97M-V_reaction_free_energy_at_1_bar_kJ_mol": {"100 °C": -5.7, "200 °C": -3.7, "300 °C": -1.8, "400 °C": 0.0}, "paths": [{"whole_spin": "singlet", "tries": 208, "path": "The lowest found. A lower one may exist.", "stages": [{"saddle_between": "the reactants' complex and the products' complex, by descents on the potential, whose saddle is like this one", "imaginary_mode_cm-1": "241i", "enthalpy_over_the_free_reactants_at_298_K_kJ_mol": {"ωB97M-V": -12.0, "PW6B95-D3(BJ)": -2.4, "PBE0-D3(BJ)": -6.4, "r²SCAN-D4": -14.4, "range": "12.0 kJ/mol, 136% of their mean size", "signs": "agree"}, "of_which_zero_point_kJ_mol": -7.8, "entropy_at_298_K_J_mol_K": -160.5, "parting": ["Ta–Cl 2.81 Å, order 0.37", "H–O 1.52 Å, order 0.16"], "forming": ["Ta–O 1.98 Å, order 0.85", "H–Cl 1.37 Å, order 0.76"], "charge_on_the_first_reactants_atoms_e": 0.0, "structure_Å": "Ta 0.00 0.00 0.00; C -0.52 -3.00 0.50; H -0.15 -3.66 1.30; H -1.62 -2.99 0.51; H -0.16 -3.35 -0.48; O -0.03 -1.69 0.72; C -2.45 0.60 -1.86; H -3.47 0.20 -1.76; H -1.98 0.20 -2.77; H -2.50 1.70 -1.92; O -1.69 0.22 -0.74; Cl 0.53 2.52 -1.13; Cl -0.51 1.20 1.95; Cl 0.65 -0.86 -2.14; C 3.11 -0.18 -0.05; H 3.08 -1.14 0.48; H 3.25 -0.36 -1.13; H 3.95 0.42 0.33; O 1.90 0.53 0.17; H 1.56 1.82 -0.56"}], "lowest_complexes_found": [{"what": "the reactants' complex", "enthalpy_over_the_free_reactants_at_298_K_kJ_mol": {"ωB97M-V": -89.6, "PW6B95-D3(BJ)": -79.2, "PBE0-D3(BJ)": -77.5, "r²SCAN-D4": -80.2, "range": "12.1 kJ/mol, 15% of their mean size", "signs": "agree"}, "entropy_at_298_K_J_mol_K": -155.7, "parting": ["Ta–Cl 2.41 Å, order 0.90", "H–O 0.97 Å, order 0.92"], "forming": ["Ta–O 2.29 Å, order 0.36", "H–Cl 2.40 Å, order 0.04"], "charge_on_the_first_reactants_atoms_e": -0.19}]}], "rates": {"°C": [100, 200, 300, 400], "log10_rate_constant_cm3_per_molecule_and_s": {"ωB97M-V": [-13.2, -13.4, -13.5, -13.6], "PW6B95-D3(BJ)": [-14.5, -14.5, -14.4, -14.3], "PBE0-D3(BJ)": [-14.0, -14.0, -14.0, -14.0], "r²SCAN-D4": [-12.9, -13.2, -13.3, -13.4], "range": [1.6, 1.3, 1.1, 0.9]}, "ωB97M-V_log10_chance_per_collision": [-3.8, -4.1, -4.2, -4.3], "ωB97M-V_limited_at_300_°C_by": "a saddle", "ωB97M-V_tunnelling_factor_at_the_highest_saddle": [1.0, 1.0, 1.0, 1.0]}, "doubts": ["Some of these results are doubtful; see the notes after them."], "notes_on_the_results": {"doubts": ["Its highest saddle lies below the free reactants in electronic energy, where transition-state theory overstates the rate. No barrier was sought on the way into the complex before it."]}, "run_times": ["search over shapes, conformers and spins, with the learned potential OrbMol-v2, 4 runs (2 to 18 atoms): 10 to 100 s each on 4 vCPUs (AMD EPYC).", "ωB97X-D3(BJ) relaxations and vibrations, and single points in four functionals, in PySCF (14 atoms): 3,004 s on 8 vCPUs (AMD EPYC).", "ωB97X-D3(BJ) relaxations and vibrations, and single points in four functionals, in PySCF, 2 runs (2 to 6 atoms): 8 to 31 s each on 4 vCPUs (AMD EPYC).", "ωB97X-D3(BJ) relaxations and vibrations, and single points in four functionals, in PySCF (18 atoms): 2,397 s on 16 vCPUs (Intel Xeon).", "search for a reaction's path, with the learned potential OrbMol-v2, 2 runs (20 atoms): 658 to 714 s each on 16 vCPUs (AMD EPYC).", "ωB97X-D3(BJ) saddle search and vibrations, and single points in four functionals, in PySCF (20 atoms): 1,535 s on 16 vCPUs (AMD EPYC).", "ωB97X-D3(BJ) relaxation of a complex, its vibrations, and single points in four functionals, in PySCF (20 atoms): 2,721 s on 16 vCPUs (AMD EPYC).", "CCSD(T) in a triple-zeta basis, and MP2 in that and a quadruple-zeta one, in PySCF, 2 runs (14 to 18 atoms): 3,924 to 9,498 s each on 32 vCPUs (AMD EPYC).", "CCSD(T) in a triple-zeta basis, and MP2 in that and a quadruple-zeta one, in PySCF, 2 runs (2 to 6 atoms): 4 to 21 s each on 4 vCPUs (AMD EPYC)."]}